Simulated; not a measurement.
{"formula": "TaP2O7", "space_group": "P2_1", "property": "effective masses", "method": {"name": "r²SCAN without spin–orbit coupling or phonons, as the bare bands' conductivity masses, averaged over each edge's carriers at 300 K", "program": "The DFT code and BoltzTraP2 26.3.1"}, "notes": ["A carrier's mass is the harmonic mean over directions.", "The distance to the next band is the least at one k-point, among the states within 0.1 eV of the edge.", "A density-of-states mass is that of one band with both spins which would hold as many carriers.", "Spin–orbit coupling on its heavy atoms can change the masses markedly.", "The moments are held in their order, which a real crystal may have lost at 300 K. Another order, even of nearly the same energy, can halve or double a heavy mass.", "The remaining notes are on the crystal's structure and ground state.", "The magnetic orders were compared without spin–orbit coupling, which is strong on Ta, and can change which is lowest.", "r²SCAN can choose the wrong magnetic order, or give one to a crystal that really has none."], "caution": "Some of these results are doubtful; see the notes after them.", "structure": {"cell": {"a": 5.015, "b": 8.403, "c": 6.95, "beta": 106.92}, "sites": [["Ta", "2a", 0.2093, 0, 0.2261], ["P", "2a", 0.235, 0.7297, 0.5998], ["P", "2a", 0.3945, 0.3167, 0.0134], ["O", "2a", 0.0062, 0.1692, 0.3267], ["O", "2a", 0.1266, 0.8262, 0.4106], ["O", "2a", 0.1648, 0.4391, 0.9754], ["O", "2a", 0.2894, 0.148, 0.0128], ["O", "2a", 0.4072, 0.8536, 0.7651], ["O", "2a", 0.4246, 0.8357, 0.1282], ["O", "2a", 0.4258, 0.5941, 0.5822]], "relaxed_in": "r²SCAN", "starting_structure": "a guess, made by putting other elements into another crystal's structure, and relaxing or resizing it with learned potentials"}, "values": {"electron_mass_mₑ": 3.1, "electron_masses_by_direction_mₑ": {"at 18° from a": 1.5, "along b": 4.9, "at 18° from the normal to the ab plane": 12}, "electron_density_of_states_mass_mₑ": 2.2, "effective_density_of_conduction_states_at_300_K_per_cm3": 8.1e+19, "conduction_bottom_at": "Γ", "distance_to_the_next_conduction_band_of_its_spin_eV": 0.03, "distance_to_the_conduction_bottom_of_the_other_spin_eV": 0.43, "hole_mass_mₑ": 8.6, "hole_masses_by_direction_mₑ": {"along b": 6.2, "at 9° from [101]": 8.1, "at 10° from [10−1]": 16}, "hole_density_of_states_mass_mₑ": 4.5, "effective_density_of_valence_states_at_300_K_per_cm3": 2.4e+20, "valence_top_at": "Γ", "distance_to_the_next_valence_band_of_its_spin_eV": 0.01, "distance_to_the_valence_top_of_the_other_spin_eV": "over 3"}, "ground_state": {"method": "r²SCAN", "program": "dft", "energy_above_hull_meV_per_atom": 72, "magnetic_order": "ferromagnetic", "kind_of_order_is_decided_in_this_method": false}, "notes_on_the_results": {"notes": ["Holes, whose edge lies at Γ: 6.18 mₑ along b, 8.08 at 9° from [101] and 16.0 at 10° from [10−1], with a harmonic mean of 8.62. Their density-of-states mass, that of one band with both spins which would hold as many carriers as all their valleys do, is 4.50 mₑ. At the edge's own wavevector, the next band of its spin lies 0.21 eV lower. Among the states within 0.1 eV of the edge, that vertical distance falls to about 0.01 eV. The other spin's edge lies about 4.39 eV lower.", "The gap of these bands, 0.57 eV, is well under HSE06's, 1.74, but HSE06 can overstate the gaps of such compounds, so either may be the nearer.", "The real crystal may be a metal, without these band edges.", "The remaining notes are on the crystal's structure and ground state.", "The magnetic order is undecided, since the lowest states are too close to rank with confidence.", "The gap depends on the order: in r²SCAN and on the same k-points, another state, with opposed spins and no net moment, has a gap that is 0.13 eV wider.", "Without a U, the gap in r²SCAN of a compound with moments on an open d shell can be several times too narrow."], "on_the_method": {"known_error": "We have no test on magnets or on bands as narrow as its electrons' and holes', whose masses depend strongly on the functional, and whose real carriers often hop as small polarons."}}, "run_times": {"this_property": ["r²SCAN single point with band energies, 5 runs (20 atoms, 192 k-points, spin-polarised): from 39 s (bands at 65 k-points) to 68 s (bands at 320 k-points) on 16 vCPUs (AMD EPYC), summing to 4.9 min.", "BoltzTraP2, band interpolation and Boltzmann transport (20 atoms, 7 bands, 582 irreducible k-points): 5 s on 4 vCPUs (AMD EPYC).", "Together these used 78 vCPU-minutes."]}}